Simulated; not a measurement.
{"material": "amorphous Si₆₀Y₄₀ oxynitride with 38% N", "family": "silicate, aluminate and oxynitride glasses", "design": {"Al": 0, "Mg": 0, "Sr": 0, "La": 0, "Y": 40, "Sc": 0, "Ta": 0, "Ti": 0, "nitrogen": 38}, "nominal_atomic_percent": {"Si": 23.88, "Y": 15.92, "O": 37.32, "N": 22.88}, "method": "One small cell of this glass, which a learned potential quenched from the melt. r²SCAN in the DFT code relaxed the atoms without spin, in a cell whose volume the potential had set, and HSE06 was run on the result. A gap lies between a cell's highest filled and lowest empty levels at Γ, so tail and defect states count. The formation energy is from the elements' crystals and O₂ and N₂ molecules, with no correction. The quench is many orders of magnitude faster than any real melt's, and the glass has no hydrogen or pores, so a deposited film may be denser or lighter. This composition may crystallise, unmix or lose nitrogen when it is really melted.", "check_against_measurements": "None of these values has been checked against measurements.", "atoms_in_the_cell": {"N": 19, "O": 31, "Si": 20, "Y": 13}, "shows_crystalline_order": false, "formation_energy_ev_per_atom": -2.514, "r2scan_gap_ev": 3.74, "hse06_gap_ev": 4.608, "relaxation": {"converged": true, "steps": 7, "energy_change_ev": -0.131, "largest_force_left_ev_per_angstrom": 0.034}, "structure_from_the_learned_potential": {"cubic_cell_side_angstrom": 10.232, "positions_angstrom": {"N": [[2.965, 8.781, 9.317], [6.043, 7.811, 6.44], [4.429, 10.025, 6.381], [5.898, 5.391, 1.251], [0.905, 4.829, 3.137], [2.386, 1.513, 6.888], [1.059, 8.921, 7.156], [7.668, 2.596, 6.056], [9.374, 0.157, 5.312], [3.008, 4.054, 4.814], [0.973, 3.124, 0.842], [1.57, 3.428, 8.455], [0.928, 0.661, 9.389], [3.5, 4.111, 1.997], [6.664, 9.581, 4.741], [6.729, 6.66, 3.79], [5.71, 4.004, 3.819], [5.044, 2.483, 6.891], [6.942, 0.372, 7.438]], "O": [[4.466, 8.203, 4.188], [7.884, 1.27, 3.384], [1.404, 5.475, 6.133], [4.711, 9.135, 0.98], [8.38, 8.048, 7.847], [4.236, 0.867, 8.997], [0.704, 1.101, 2.314], [0.498, 7.92, 9.458], [6.228, 7.64, 9.289], [8.397, 8.849, 2.975], [0.729, 7.91, 1.932], [4.254, 4.574, 9.549], [9.802, 5.047, 9.134], [2.389, 6.826, 4.209], [7.195, 5.675, 7.865], [1.773, 9.624, 4.627], [8.737, 6.816, 0.948], [10.069, 7.846, 5.135], [9.872, 1.687, 7.392], [3.691, 6.379, 7.559], [8.909, 5.611, 5.503], [9.019, 9.25, 0.406], [5.513, 2.679, 0.798], [3.973, 1.945, 3.653], [1.727, 5.414, 0.391], [7.057, 2.736, 8.818], [10.183, 2.632, 4.845], [2.823, 0.623, 1.004], [7.085, 0.554, 0.139], [8.099, 4.724, 2.837], [8.146, 2.99, 0.781]], "Si": [[4.057, 3.632, 3.567], [6.915, 2.14, 0.145], [1.861, 5.301, 4.549], [6.058, 9.603, 6.428], [9.933, 7.93, 0.675], [6.644, 2.058, 7.365], [1.195, 1.856, 8.039], [0.886, 4.268, 9.69], [0.445, 9.252, 5.598], [3.785, 10.009, 10.15], [1.826, 4.432, 1.755], [8.202, 10.017, 4.051], [6.01, 7.925, 4.609], [4.772, 4.159, 0.797], [4.002, 1.122, 7.337], [9.201, 1.838, 5.868], [6.931, 7.301, 7.84], [1.429, 9.16, 8.796], [6.508, 5.22, 2.851], [1.335, 1.361, 0.826]], "Y": [[9.258, 6.644, 3.479], [7.819, 5.068, 10.062], [5.969, 1.709, 4.513], [3.253, 4.232, 7.214], [9.414, 2.9, 2.645], [6.991, 8.768, 1.113], [2.642, 8.539, 2.865], [3.26, 8.0, 6.178], [1.971, 1.694, 4.608], [9.988, 6.547, 7.096], [4.153, 6.826, 9.591], [7.054, 4.856, 5.712], [8.747, 10.133, 8.669]]}}, "structure_relaxed_by_dft": {"cubic_cell_side_angstrom": 10.232, "positions_angstrom": {"N": [[2.978, 8.793, 9.334], [6.017, 7.809, 6.448], [4.441, 10.039, 6.386], [5.87, 5.383, 1.245], [0.907, 4.825, 3.131], [2.413, 1.567, 6.904], [1.034, 8.932, 7.173], [7.686, 2.58, 6.038], [9.371, 0.145, 5.315], [3.01, 4.047, 4.808], [0.95, 3.131, 0.844], [1.552, 3.445, 8.467], [0.943, 0.662, 9.388], [3.5, 4.079, 1.997], [6.682, 9.566, 4.757], [6.736, 6.643, 3.809], [5.722, 3.997, 3.812], [5.082, 2.466, 6.858], [6.958, 0.358, 7.453]], "O": [[4.469, 8.203, 4.175], [7.89, 1.259, 3.385], [1.382, 5.459, 6.122], [4.761, 9.212, 0.965], [8.369, 8.031, 7.851], [4.236, 0.891, 8.991], [0.67, 1.087, 2.293], [0.474, 7.955, 9.468], [6.21, 7.638, 9.289], [8.407, 8.839, 2.968], [0.72, 7.914, 1.926], [4.247, 4.549, 9.533], [9.801, 5.073, 9.172], [2.397, 6.806, 4.211], [7.17, 5.683, 7.864], [1.774, 9.613, 4.674], [8.722, 6.863, 0.945], [10.068, 7.821, 5.138], [9.889, 1.675, 7.385], [3.665, 6.372, 7.566], [8.88, 5.587, 5.499], [9.024, 9.3, 0.425], [5.52, 2.665, 0.761], [3.988, 1.943, 3.668], [1.759, 5.403, 0.389], [7.067, 2.749, 8.797], [10.207, 2.616, 4.839], [2.825, 0.67, 0.996], [7.101, 0.562, 0.089], [8.096, 4.742, 2.777], [8.146, 2.997, 0.761]], "Si": [[4.072, 3.624, 3.572], [6.924, 2.144, 0.115], [1.857, 5.284, 4.551], [6.067, 9.594, 6.446], [9.92, 7.971, 0.685], [6.666, 2.042, 7.356], [1.202, 1.867, 8.053], [0.875, 4.275, 9.715], [0.42, 9.238, 5.612], [3.788, 10.047, 10.156], [1.832, 4.416, 1.76], [8.212, 10.01, 4.049], [6.01, 7.921, 4.604], [4.761, 4.135, 0.778], [4.024, 1.144, 7.336], [9.223, 1.829, 5.858], [6.914, 7.304, 7.847], [1.439, 9.166, 8.809], [6.502, 5.215, 2.842], [1.323, 1.365, 0.829]], "Y": [[9.212, 6.641, 3.465], [7.808, 5.084, 10.068], [5.958, 1.683, 4.52], [3.233, 4.204, 7.219], [9.422, 2.901, 2.648], [6.988, 8.796, 1.087], [2.581, 8.517, 2.92], [3.282, 8.036, 6.194], [2.014, 1.707, 4.654], [9.98, 6.525, 7.083], [4.135, 6.797, 9.591], [7.033, 4.832, 5.744], [8.798, 10.092, 8.63]]}}, "run_times": ["a learned potential's quench at 7 K/ps in LAMMPS, 4 melts to a run, 4 runs (402 atoms): 4,050 to 4,111 s each on 4 vCPUs (AMD EPYC).", "a learned potential's quench of 6 small cells in LAMMPS (83 atoms): 381 s on 4 vCPUs (AMD EPYC).", "r²SCAN relaxation, 6 runs (80 to 83 atoms): 24 to 55 s each on 16 vCPUs (AMD EPYC).", "r²SCAN single point, 6 runs (80 to 83 atoms): 4 to 8 s each on 16 vCPUs (AMD EPYC).", "HSE06 single point, 6 runs (80 to 83 atoms): 12 to 21 s each on 16 vCPUs (AMD EPYC)."]}